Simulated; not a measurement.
{"property": "how strain changes a point defect's energies", "host": "β-Si3N4", "formula": "Si3N4", "defect": "C on a site of Si paired with P on a site of Si", "symbol": "C_Si–P_Si", "method": "Plane-wave PAW DFT, in a supercell of 168 sites with one k-point away from Γ, Gaussian smearing of 0.01 eV and no symmetry, at 0 K and without vibrations, dispersion or spin–orbit coupling. Each charge starts from its own lowest site, structure and spin, which a search of many sites, rebonded shapes and random moves had found in r²SCAN and HSE06, without strain and with an older build. HSE06 relaxed the atoms to 0.005 eV/Å without strain, and to 0.01 at each strain of the series. DD-r²SCAN and r²SCAN each moved the atoms again, without strain. Each method has its own lattice and elastic constants, and its cutoff's middle is 510 eV in HSE06, 570 eV in DD-r²SCAN and 570 eV in r²SCAN. DD-r²SCAN is a dielectric-dependent global hybrid on r²SCAN, whose 24.8% of exact exchange is the inverse of r²SCAN's optical permittivity. Each relaxed cell was searched for lower electronic states, with an open shell's net spin held. A strained one starts from the unstrained structure and magnetic order, so another form may come lower under strain. Dipoles come from the stress less the perfect supercell's, averaged over the defect's own symmetry. Charged formation energies have Kumagai and Oba's correction, with r²SCAN's static permittivity and its slope in the strain. Their dipoles take the band edge's own slope, in place of the program's estimated offset.", "known_error": "Against measurements, and as a share of their mean size, HSE06 missed the volumes of 12 dopants in Si, Ge, GaAs and diamond by 20% on average, the pressure shifts of 16 levels in Si, Ge, GaAs and InP by 19%, and the traceless dipoles of 6 defects in Si and diamond by 26%, with every clear sign right. Most of those levels' shifts are largely the band's own. No other host was checked, and so no oxide or nitride.", "definitions": "Strain and stress are positive in tension. The conventional cell's a lies along x and its b in the plane of x and y, and tensors are listed as xx, yy, zz, yz, xz and xy. The elastic dipole is minus the formation energy's slope in the strain, with the atoms' chemical potentials fixed. The relaxation volume is that energy's slope in the pressure, where 1 Å³ is 6.24 meV/GPa. It's the crystal's change of volume at a fixed number of sites. An atom's listed neighbours are only its nearest, and may leave out bonds that are over about a tenth longer. A charged defect's values depend on where its electrons go, and have the Fermi level tied to the valence band's top unless they name the conduction band. Where a strain splits either edge, dipoles and slopes take its mean, while the series takes the highest valence state and the lowest conduction one. Under biaxial strain the crystal is a film on the named plane with a free face, and under uniaxial stress a bar along the named direction with free sides, both by linear elasticity. Slopes are for the printed orientation under each equivalent plane or direction. The series takes at each sign the one that lowers the energy most, as if the defect could turn. Each charge is oriented and turned by itself, so the difference of two charges' printed slopes needn't be a level's. The values hold only for the printed form and its copies under the host's symmetry. Any form on an unlike site or along an unlike bond wasn't strained, though it can lie close in energy and have slopes of the other sign.", "notes": ["By the search it can also take the charge -5 and -3, at which it wasn't strained.", "All the methods share a supercell and k-point that needn't have the host's symmetry. Where an unpaired electron has nearly equal orbitals to choose from, that can pick one or turn the dipole."], "host_crystal": {"space_group": "P6_3/m", "a_b_c_Å": {"HSE06": [7.598, 7.598, 2.903], "DD-r²SCAN": [7.566, 7.566, 2.892], "r²SCAN": [7.605, 7.605, 2.906]}, "volume_per_atom_Å3": {"HSE06": 10.36, "DD-r²SCAN": 10.24, "r²SCAN": 10.4}, "bulk_modulus_GPa": {"HSE06": 257, "DD-r²SCAN": 269, "r²SCAN": 254}, "elastic_constants_in_HSE06_GPa": {"C11": 439, "C12": 199, "C13": 116, "C33": 571, "C44": 109, "C66": 120}, "band_gap_eV": {"HSE06": 5.78, "DD-r²SCAN": 7.01, "r²SCAN": 4.99}, "gap_under_pressure_meV_per_GPa": {"HSE06": 13.8, "DD-r²SCAN": 14.1, "r²SCAN": 14.4}, "dipole_to_add_per_unit_charge_for_the_conduction_band_in_HSE06_eV": [-4.3, -4.3, 21.1, 0.0, 0.0, 0.0]}, "states": [{"charge": 1, "net_spin_μB": 0, "structure_in_HSE06": {"point_group_within_0.1_Å": "m", "in_words": "One P has 4 N at 1.54 to 1.69 Å, and lies on a site of Si, which in the perfect crystal has 4 neighbours at a mean 1.73 Å. One C has 3 N at 1.37 to 1.40 Å, and lies 0.66 Å from a site of Si, which in the perfect crystal has 4 neighbours at a mean 1.73 Å. The host's other largest moves are N by 0.33 Å and N by 0.33 Å.", "nearest_atoms_Å": ["P 0.92 -1.52 0.00", "C -0.91 1.52 0.00", "N -1.71 0.41 0.00", "N -0.57 2.11 -1.22", "N -0.57 2.11 1.22", "N 1.17 0.01 0.00", "N 2.38 -2.34 -0.01", "N 0.08 -2.03 -1.37", "N 0.08 -2.03 1.37"]}, "Bader_charges_and_volumes_in_HSE06": "P +3.60 e and 3.5 Å³; C +1.45 e and 4.8 Å³; the perfect host's N -2.39 e and 15.7 Å³; the perfect host's Si +3.19 e and 3.2 Å³", "elastic_dipole_eV": {"HSE06": [-5.1, -8.9, -25.4, 0.0, 0.0, -7.1], "DD-r²SCAN": [-5.5, -9.2, -26.2, 0.0, 0.0, -7.3], "r²SCAN": [-5.0, -8.6, -24.6, 0.0, 0.0, -7.0]}, "relaxation_volume_Å3": {"HSE06": -7.9, "DD-r²SCAN": -7.8, "r²SCAN": -7.8}, "relaxation_volume_with_the_Fermi_level_at_the_conduction_band_Å3": {"HSE06": -5.7, "DD-r²SCAN": -5.6, "r²SCAN": -5.5}, "slopes_of_the_formation_energy": {"meV_per_%_of_biaxial_strain": {"(0 0 1)": {"HSE06": 36, "DD-r²SCAN": 41, "r²SCAN": 38}}, "meV_per_%_of_strain_under_uniaxial_stress": {"[1 0 0]": {"HSE06": -17, "DD-r²SCAN": -15, "r²SCAN": -14}, "[1 1 0]": {"HSE06": 111, "DD-r²SCAN": 115, "r²SCAN": 110}, "[0 1 0]": {"HSE06": -63, "DD-r²SCAN": -66, "r²SCAN": -63}}}}, {"charge": 0, "net_spin_μB": 1, "structure_in_HSE06": {"point_group_within_0.04_Å": "1", "in_words": "One P has 4 N at 1.53 to 1.68 Å, and lies on a site of Si, which in the perfect crystal has 4 neighbours at a mean 1.73 Å. One C has 3 N at 1.44 to 1.45 Å, and lies 0.51 Å from a site of Si, which in the perfect crystal has 4 neighbours at a mean 1.73 Å. The largest moments, in μB, are 0.52 on C.", "nearest_atoms_Å": ["P 0.00 0.18 -1.67", "C 0.00 -0.18 1.67", "N 1.22 -0.87 1.36", "N -1.25 -0.86 1.36", "N -0.02 0.89 2.65", "N 0.02 1.14 -0.47", "N 1.31 -0.87 -1.68", "N -1.32 -0.86 -1.66", "N -0.05 1.02 -3.12"]}, "Bader_charges_and_volumes_in_HSE06": "P +3.62 e and 3.4 Å³; C +1.08 e and 5.5 Å³", "elastic_dipole_eV": {"HSE06": [-19.4, -14.2, -1.2, -4.9, -0.2, 0.4], "DD-r²SCAN": [-19.8, -14.5, -1.0, -5.0, -0.2, 0.3], "r²SCAN": [-18.7, -13.7, -0.7, -4.8, -0.1, 0.3]}, "relaxation_volume_Å3": {"HSE06": -7.5, "DD-r²SCAN": -7.3, "r²SCAN": -7.2}, "slopes_of_the_formation_energy": {"meV_per_%_of_biaxial_strain": {"(0 0 1)": {"HSE06": 331, "DD-r²SCAN": 339, "r²SCAN": 321}}, "meV_per_%_of_strain_under_uniaxial_stress": {"[1 0 0]": {"HSE06": 132, "DD-r²SCAN": 135, "r²SCAN": 128}, "[1 1 0]": {"HSE06": 72, "DD-r²SCAN": 75, "r²SCAN": 72}, "[0 1 0]": {"HSE06": 81, "DD-r²SCAN": 82, "r²SCAN": 79}}}}, {"charge": -1, "net_spin_μB": 0, "structure_in_HSE06": {"point_group_within_0.1_Å": "1", "in_words": "One P has 4 N at 1.53 to 1.69 Å, and lies on a site of Si, which in the perfect crystal has 4 neighbours at a mean 1.73 Å. One C lies between the sites, with 3 N at 1.50 to 1.52 Å and 1 Si at 1.95 Å. A site of Si, which in the perfect crystal has 4 neighbours at a mean 1.73 Å, is empty, with 3 N at 1.60 to 1.62 Å and 1 N at 1.98 Å from its middle.", "nearest_atoms_Å": ["P 0.01 0.20 -2.19", "C 0.00 -0.34 1.48", "N 1.23 -0.87 0.83", "N 0.04 1.04 2.06", "N -1.28 -0.83 0.83", "N 0.03 1.15 -0.99", "N 1.31 -0.85 -2.22", "N -1.32 -0.84 -2.20", "N -0.04 1.04 -3.65", "Si -0.01 -0.03 3.40"]}, "Bader_charges_and_volumes_in_HSE06": "P +3.61 e and 3.4 Å³; C +0.45 e and 6.3 Å³", "elastic_dipole_eV": {"HSE06": [-13.4, -9.5, -3.0, -6.1, 0.2, 0.1], "DD-r²SCAN": [-13.5, -9.8, -3.2, -6.2, 0.2, 0.0], "r²SCAN": [-12.2, -8.7, -2.6, -5.9, 0.2, 0.1]}, "relaxation_volume_Å3": {"HSE06": -5.5, "DD-r²SCAN": -5.4, "r²SCAN": -5.1}, "relaxation_volume_with_the_Fermi_level_at_the_conduction_band_Å3": {"HSE06": -7.7, "DD-r²SCAN": -7.6, "r²SCAN": -7.4}, "slopes_of_the_formation_energy": {"meV_per_%_of_biaxial_strain": {"(0 0 1)": {"HSE06": 217, "DD-r²SCAN": 220, "r²SCAN": 199}}, "meV_per_%_of_strain_under_uniaxial_stress": {"[1 0 0]": {"HSE06": 90, "DD-r²SCAN": 90, "r²SCAN": 83}, "[1 1 0]": {"HSE06": 48, "DD-r²SCAN": 50, "r²SCAN": 44}, "[0 1 0]": {"HSE06": 50, "DD-r²SCAN": 50, "r²SCAN": 46}}}}], "levels": [{"transition": "(+1/0)", "notes": ["These charges' lowest forms are different centres, on unlike sites, along unlike axes or with their parts exchanged. So this level and its shifts hold only if the defect can move from one to the other."], "above_the_valence_band_eV": {"HSE06": 3.07, "DD-r²SCAN": 3.51, "r²SCAN": 2.4}, "growth_of_its_distance_from_the_valence_band_meV_per_GPa": {"HSE06": 3, "DD-r²SCAN": 4, "r²SCAN": 3}, "growth_of_its_distance_from_the_conduction_band_meV_per_GPa": {"HSE06": 11, "DD-r²SCAN": 10, "r²SCAN": 11}}, {"transition": "(0/-1)", "above_the_valence_band_eV": {"HSE06": 3.79, "DD-r²SCAN": 4.52, "r²SCAN": 3.22}, "growth_of_its_distance_from_the_valence_band_meV_per_GPa": {"HSE06": 12, "DD-r²SCAN": 12, "r²SCAN": 13}, "growth_of_its_distance_from_the_conduction_band_meV_per_GPa": {"HSE06": 2, "DD-r²SCAN": 2, "r²SCAN": 1}}], "agreement_of_the_methods": "Each of the defect's volumes and slopes has 3 methods. Of the 19 that aren't close to zero, they agree on every sign, and their range is a median 5% of the largest size. They agree on the order of the charges' volumes.", "series_in_HSE06": {"hydrostatic_pressure": {"volume_change_%": [-1.5, 0.0, 1.5], "pressure_GPa": [3.96, 0.0, -3.74], "band_gap_eV": [5.837, 5.784, 5.731], "charge_+1": {"change_in_formation_energy_meV": [-196, 0, 182], "the_same_at_the_conduction_band_meV": [-143, 0, 129], "mean_distance_from_P_to_its_4_nearest_N_Å": [1.641, 1.647, 1.653], "mean_distance_from_C_to_its_3_nearest_N_Å": [1.385, 1.389, 1.393]}, "charge_0": {"change_in_formation_energy_meV": [-185, 0, 174], "mean_distance_from_P_to_its_4_nearest_N_Å": [1.636, 1.643, 1.649], "mean_distance_from_C_to_its_3_nearest_N_Å": [1.44, 1.447, 1.453]}, "charge_-1": {"change_in_formation_energy_meV": [-139, 0, 126], "mean_distance_from_P_to_its_4_nearest_N_Å": [1.638, 1.644, 1.65], "mean_distance_from_C_to_its_3_nearest_N_Å": [1.495, 1.503, 1.512]}, "(+1/0)_between_different_centres_above_the_valence_band_eV": [3.078, 3.067, 3.06], "(0/-1)_above_the_valence_band_eV": [3.838, 3.792, 3.744]}, "biaxial_strain_on_(0 0 1)": {"strain_%": [-2.0, -1.0, 0.0, 1.0, 2.0], "stress_GPa": [-12.24, -6.02, 0.0, 5.8, 11.34], "volume_change_per_unit_strain": 1.59, "band_gap_eV": [5.433, 5.61, 5.784, 5.918, 5.763], "rise_of_the_valence_top_beyond_its_mean_slope_meV": [2, 1, 0, 1, 4], "charge_+1": {"change_in_formation_energy_meV": [-129, -49, 0, 21, 15], "the_same_at_the_conduction_band_meV": [-480, -223, 0, 155, -6], "mean_distance_from_P_to_its_4_nearest_N_Å": [1.636, 1.642, 1.647, 1.653, 1.658], "mean_distance_from_C_to_its_3_nearest_N_Å": [1.386, 1.387, 1.389, 1.391, 1.394]}, "charge_0": {"change_in_formation_energy_meV": [-699, -340, 0, 321, 622], "mean_distance_from_P_to_its_4_nearest_N_Å": [1.626, 1.634, 1.643, 1.651, 1.66], "mean_distance_from_C_to_its_3_nearest_N_Å": [1.43, 1.438, 1.447, 1.455, 1.464]}, "charge_-1": {"change_in_formation_energy_meV": [-488, -230, 0, 205, 385], "mean_distance_from_P_to_its_4_nearest_N_Å": [1.628, 1.636, 1.644, 1.652, 1.661], "mean_distance_from_C_to_its_3_nearest_N_Å": [1.48, 1.492, 1.503, 1.515, 1.528]}, "(+1/0)_between_different_centres_above_the_valence_band_eV": [2.498, 2.777, 3.067, 3.367, 3.674], "(0/-1)_above_the_valence_band_eV": [4.003, 3.902, 3.792, 3.676, 3.555], "notes": ["At +2%, the two levels of the charge 0 are in reverse order, so these forms give it no stable range there, though another of its centres might."]}, "uniaxial_stress_along_[1 0 0]_unless_another_is_named": {"strain_%": [-1.0, 0.0, 1.0], "stress_GPa": [-3.38, 0.0, 3.43], "volume_change_per_unit_strain": 0.46, "band_gap_eV": [5.732, 5.784, 5.831], "charge_+1": {"direction": ["[1 1 0]", null, "[0 1 0]"], "change_in_formation_energy_meV": [-107, 0, -67], "the_same_at_the_conduction_band_meV": [-159, 0, -20], "mean_distance_from_P_to_its_4_nearest_N_Å": [1.646, 1.647, 1.647], "mean_distance_from_C_to_its_3_nearest_N_Å": [1.386, 1.389, 1.389]}, "charge_0": {"direction": ["[1 0 0]", null, "[1 1 0]"], "change_in_formation_energy_meV": [-130, 0, 71], "mean_distance_from_P_to_its_4_nearest_N_Å": [1.641, 1.643, 1.646], "mean_distance_from_C_to_its_3_nearest_N_Å": [1.444, 1.447, 1.449]}, "charge_-1": {"direction": ["[1 0 0]", null, "[1 1 0]"], "change_in_formation_energy_meV": [-91, 0, 44], "mean_distance_from_P_to_its_4_nearest_N_Å": [1.642, 1.644, 1.647], "mean_distance_from_C_to_its_3_nearest_N_Å": [1.499, 1.503, 1.507]}, "(+1/0)_between_different_centres_above_the_valence_band_eV": [3.045, 3.067, 3.205], "(0/-1)_above_the_valence_band_eV": [3.831, 3.792, 3.765]}}, "run_times": ["HSE06 relaxation and search for lower states of the perfect supercell, in the DFT code (168 atoms): 25 s on one H200.", "HSE06 relaxation and search for lower states, in the DFT code, 3 runs (168 atoms): 24 to 52 s each on one H100.", "HSE06 relaxations and searches for lower states under strain of the perfect supercell, in the DFT code, 4 runs (168 atoms): 36 to 72 s each on one H200.", "HSE06 relaxations and searches for lower states under strain of the perfect supercell, in the DFT code (168 atoms): 38 s on one H100.", "HSE06 relaxations and searches for lower states under strain, in the DFT code, 3 runs (168 atoms): 148 to 188 s each on one H100.", "DD-r²SCAN relaxation and search for lower states of the perfect supercell, in the DFT code (168 atoms): 33 s on one H100.", "DD-r²SCAN relaxation and search for lower states, in the DFT code, 3 runs (168 atoms): 38 to 52 s each on one H100.", "r²SCAN relaxation and search for lower states of the perfect supercell, in the DFT code (168 atoms): 95 s on 8 vCPUs (AMD EPYC).", "r²SCAN relaxation and search for lower states, in the DFT code, 3 runs (168 atoms): 145 to 479 s each on 8 vCPUs (AMD EPYC, Intel Xeon)."]}